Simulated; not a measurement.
{"series": "Wet etching by water, helped by NH₃, with 3 further water molecules: Si–H, with F or SiH₃ on the centre", "what_changes": "the number of SiH₃ groups on the centre", "about": "These values are gathered from the members' own records, and the series may have further members that aren't given here. A pair of members is compared in the methods that have both. The methods disagree on it if two put it in opposite orders, each by more than any stated margin, and it's otherwise too close to tell if one is within that margin. Signs are counted likewise. A percentage is null where the mean size is within the margin. Agreement between methods doesn't show that they're right.", "quantities": [{"quantity": "the free-energy barrier at 25 °C, in kJ/mol, as the largest rise from the separate reactants, their complex or an intermediate", "methods_and_checks": ["Each cluster is a free molecule, whose name gives the bond that breaks after a dash, or as atoms 1 and 2 of its SMILES, and one step's rate isn't a film's etch rate. The functionals' values are def2-TZVPD single points by PySCF 2.15.1, in SMD water unless another continuum is named, on B3LYP-D4's structures, which a learned potential proposed, and with B3LYP-D4's vibrations. Any CCSD(T) is Psi4 1.11's DLPNO, with MP2's correction to the basis limit and ωB97M-V's solvation. The separate reactants are the cluster alone, and the etchant with its waters, each at 1 mol/L but for water, which is pure. Every method's barrier is along the path whose top is the lowest found by ωB97M-V, though it may start from a minimum beside that path, and every method's highest free energy is on that same path, which needn't be the lowest by the other methods. These calculations missed their check against measurements. ωB97M-V's barriers are 13 kJ/mol (17%) off on average for molecules in water, and order 49 of 53 clearly different pairs rightly, but its differences are about as far off as the measured ones are large. Against films' etch rates it's 27 kJ/mol (30%) off for Si, Ge and their compounds, and 44 (54%) too low for metals' oxides. It orders only 24 of 35 clear pairs of films rightly, and wrongly makes nitride faster than silica in dilute HF, and Ge slower than Si in H₂O₂.", "Water's own path also runs in such a bath, so a barrier above water's doesn't mean that this etchant slows the step."], "members": [{"member": "SiF₃–H", "note": "Associative.", "ωB97M-V": 92.2, "PBE0-D3(BJ)": 86.0, "r²SCAN-D4": 70.5, "LC-ωPBE-D3(BJ)": 87.2, "CCSD(T)": 103.5, "ωB97M-V in C-PCM": 94.3}, {"member": "Si(SiH₃)F₂–H", "note": "Associative.", "ωB97M-V": 62.4, "PBE0-D3(BJ)": 50.3, "r²SCAN-D4": 39.8, "LC-ωPBE-D3(BJ)": 65.2, "CCSD(T)": 61.3, "ωB97M-V in C-PCM": 57.2}, {"member": "Si(SiH₃)₂F–H", "note": "Associative.", "ωB97M-V": 55.0, "PBE0-D3(BJ)": 42.8, "r²SCAN-D4": 30.7, "LC-ωPBE-D3(BJ)": 54.2, "CCSD(T)": 67.7, "ωB97M-V in C-PCM": 57.8}, {"member": "Si(SiH₃)₃–H", "note": "Associative.", "ωB97M-V": 108.9, "PBE0-D3(BJ)": 95.5, "r²SCAN-D4": 88.4, "LC-ωPBE-D3(BJ)": 105.1, "ωB97M-V in C-PCM": 114.7}], "agreement": {"margin": 4.0, "all methods": {"on_each_member's_sign": {"agree": 4, "disagree": 0}, "on_each_pair's_order": {"agree": 5, "disagree": 1}}, "PBE0-D3(BJ) against ωB97M-V": {"on_each_member's_sign": {"agree": 4, "disagree": 0}, "on_each_pair's_order": {"agree": 6, "disagree": 0}, "mean_difference": -11.0, "mean_absolute_difference_as_percent_of_the_mean_size": 13.8, "mean_absolute_difference_in_changes_between_members_as_percent_of_their_mean_size": 11.3}, "r²SCAN-D4 against ωB97M-V": {"on_each_member's_sign": {"agree": 4, "disagree": 0}, "on_each_pair's_order": {"agree": 6, "disagree": 0}, "mean_difference": -22.3, "mean_absolute_difference_as_percent_of_the_mean_size": 28.0, "mean_absolute_difference_in_changes_between_members_as_percent_of_their_mean_size": 6.4}, "LC-ωPBE-D3(BJ) against ωB97M-V": {"on_each_member's_sign": {"agree": 4, "disagree": 0}, "on_each_pair's_order": {"agree": 6, "disagree": 0}, "mean_difference": -1.7, "mean_absolute_difference_as_percent_of_the_mean_size": 3.9, "mean_absolute_difference_in_changes_between_members_as_percent_of_their_mean_size": 13.8}, "ωB97M-V in C-PCM against ωB97M-V": {"on_each_member's_sign": {"agree": 4, "disagree": 0}, "on_each_pair's_order": {"agree": 5, "disagree": 0, "too_close_to_tell": 1}, "mean_difference": 1.37, "mean_absolute_difference_as_percent_of_the_mean_size": 5.0, "mean_absolute_difference_in_changes_between_members_as_percent_of_their_mean_size": 17.6}, "CCSD(T) against ωB97M-V": {"on_each_member's_sign": {"agree": 3, "disagree": 0}, "on_each_pair's_order": {"agree": 2, "disagree": 1}, "mean_difference": 7.63, "mean_absolute_difference_as_percent_of_the_mean_size": 12.0, "mean_absolute_difference_in_changes_between_members_as_percent_of_their_mean_size": 37.1}}}, {"quantity": "the path's highest free energy above the separate reactants at 25 °C, in kJ/mol", "methods_and_checks": ["Each cluster is a free molecule, whose name gives the bond that breaks after a dash, or as atoms 1 and 2 of its SMILES, and one step's rate isn't a film's etch rate. The functionals' values are def2-TZVPD single points by PySCF 2.15.1, in SMD water unless another continuum is named, on B3LYP-D4's structures, which a learned potential proposed, and with B3LYP-D4's vibrations. Any CCSD(T) is Psi4 1.11's DLPNO, with MP2's correction to the basis limit and ωB97M-V's solvation. The separate reactants are the cluster alone, and the etchant with its waters, each at 1 mol/L but for water, which is pure. Every method's barrier is along the path whose top is the lowest found by ωB97M-V, though it may start from a minimum beside that path, and every method's highest free energy is on that same path, which needn't be the lowest by the other methods. These calculations missed their check against measurements. ωB97M-V's barriers are 13 kJ/mol (17%) off on average for molecules in water, and order 49 of 53 clearly different pairs rightly, but its differences are about as far off as the measured ones are large. Against films' etch rates it's 27 kJ/mol (30%) off for Si, Ge and their compounds, and 44 (54%) too low for metals' oxides. It orders only 24 of 35 clear pairs of films rightly, and wrongly makes nitride faster than silica in dilute HF, and Ge slower than Si in H₂O₂.", "Water's own path also runs in such a bath, so a barrier above water's doesn't mean that this etchant slows the step."], "members": [{"member": "SiF₃–H", "ωB97M-V": 49.7, "PBE0-D3(BJ)": 45.4, "r²SCAN-D4": 31.2, "LC-ωPBE-D3(BJ)": 42.5, "CCSD(T)": 71.8, "ωB97M-V in C-PCM": 59.5}, {"member": "Si(SiH₃)F₂–H", "ωB97M-V": 40.5, "PBE0-D3(BJ)": 29.6, "r²SCAN-D4": 23.2, "LC-ωPBE-D3(BJ)": 40.7, "CCSD(T)": 52.3, "ωB97M-V in C-PCM": 42.4}, {"member": "Si(SiH₃)₂F–H", "ωB97M-V": 55.0, "PBE0-D3(BJ)": 42.8, "r²SCAN-D4": 30.7, "LC-ωPBE-D3(BJ)": 54.2, "CCSD(T)": 67.7, "ωB97M-V in C-PCM": 57.8}, {"member": "Si(SiH₃)₃–H", "ωB97M-V": 108.9, "PBE0-D3(BJ)": 95.5, "r²SCAN-D4": 88.4, "LC-ωPBE-D3(BJ)": 105.1, "ωB97M-V in C-PCM": 114.7}], "agreement": {"margin": 4.0, "all methods": {"on_each_member's_sign": {"agree": 4, "disagree": 0}, "on_each_pair's_order": {"agree": 4, "disagree": 1, "too_close_to_tell": 1}}, "PBE0-D3(BJ) against ωB97M-V": {"on_each_member's_sign": {"agree": 4, "disagree": 0}, "on_each_pair's_order": {"agree": 5, "disagree": 0, "too_close_to_tell": 1}, "mean_difference": -10.2, "mean_absolute_difference_as_percent_of_the_mean_size": 16.1, "mean_absolute_difference_in_changes_between_members_as_percent_of_their_mean_size": 13.6}, "r²SCAN-D4 against ωB97M-V": {"on_each_member's_sign": {"agree": 4, "disagree": 0}, "on_each_pair's_order": {"agree": 5, "disagree": 0, "too_close_to_tell": 1}, "mean_difference": -20.2, "mean_absolute_difference_as_percent_of_the_mean_size": 31.7, "mean_absolute_difference_in_changes_between_members_as_percent_of_their_mean_size": 10.9}, "LC-ωPBE-D3(BJ) against ωB97M-V": {"on_each_member's_sign": {"agree": 4, "disagree": 0}, "on_each_pair's_order": {"agree": 5, "disagree": 0, "too_close_to_tell": 1}, "mean_difference": -2.9, "mean_absolute_difference_as_percent_of_the_mean_size": 4.7, "mean_absolute_difference_in_changes_between_members_as_percent_of_their_mean_size": 12.0}, "ωB97M-V in C-PCM against ωB97M-V": {"on_each_member's_sign": {"agree": 4, "disagree": 0}, "on_each_pair's_order": {"agree": 5, "disagree": 0, "too_close_to_tell": 1}, "mean_difference": 5.07, "mean_absolute_difference_as_percent_of_the_mean_size": 8.0, "mean_absolute_difference_in_changes_between_members_as_percent_of_their_mean_size": 12.7}, "CCSD(T) against ωB97M-V": {"on_each_member's_sign": {"agree": 3, "disagree": 0}, "on_each_pair's_order": {"agree": 2, "disagree": 1}, "mean_difference": 15.5, "mean_absolute_difference_as_percent_of_the_mean_size": 32.1, "mean_absolute_difference_in_changes_between_members_as_percent_of_their_mean_size": 71.0}}}]}